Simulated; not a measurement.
{"material": "amorphous Ge₂₃Sb₂₂Se₃₅.₈Te₁₉.₂", "family": "chalcogenide glasses", "design": {"Ge": 23, "As": 0, "Sb": 22, "Si": 0, "Ga": 0, "chalcogens": {"Se": 65, "Te": 35}}, "nominal_atomic_percent": {"Ge": 23, "Sb": 22, "Se": 35.75, "Te": 19.25}, "method": "One small cell of this glass, which a learned potential quenched from the melt. r²SCAN-D3 in the DFT code relaxed the atoms without spin, in a cell whose volume the potential had set, and HSE06 was run on the result. A gap lies between a cell's highest filled and lowest empty levels at Γ. The gap without tail states leaves about four orbitals per hundred atoms out of each band. The formation energy is from the elements' crystals, with no correction. The quench is many orders of magnitude faster than any real melt's, and the glass has no hydrogen or pores, so a deposited film may be denser or lighter. This composition may crystallise or unmix when it is really melted. In tests r²SCAN-D3 lowered the potential's resting cells by 20 to 75 meV/atom, so the potential's structures are approximate.", "check_against_measurements": "None of these values has been checked against measurements.", "atoms_in_the_cell": {"Ge": 18, "Sb": 18, "Se": 29, "Te": 15}, "shows_crystalline_order": false, "formation_energy_ev_per_atom": -0.089, "r2scan_gap_ev": 0.784, "r2scan_gap_without_tail_states_ev": 1.328, "hse06_gap_ev": 1.059, "hse06_gap_without_tail_states_ev": 1.657, "relaxation": {"converged": true, "steps": 26, "energy_change_ev": -5.216, "largest_force_left_ev_per_angstrom": 0.057}, "structure_from_the_learned_potential": {"cubic_cell_side_angstrom": 13.551, "positions_angstrom": {"Ge": [[5.658, 11.246, 1.889], [4.345, 6.324, 8.113], [4.333, 5.527, 11.228], [12.23, 1.943, 1.665], [7.364, 7.74, 10.286], [10.86, 7.425, 9.037], [1.191, 2.318, 10.445], [4.707, 8.506, 6.804], [10.912, 5.144, 7.87], [0.649, 4.601, 9.551], [6.035, 1.456, 4.091], [3.757, 4.972, 4.769], [11.107, 3.426, 10.782], [11.731, 13.411, 4.828], [9.43, 2.383, 5.454], [6.082, 12.685, 13.419], [10.615, 10.358, 6.466], [7.551, 7.744, 13.01]], "Sb": [[3.765, 11.894, 5.38], [9.807, 12.66, 3.085], [4.35, 0.951, 8.106], [0.31, 12.117, 2.317], [6.636, 11.534, 10.105], [13.188, 10.453, 12.206], [3.161, 3.027, 0.527], [12.843, 12.256, 8.528], [12.223, 7.048, 4.971], [7.184, 2.879, 12.134], [0.747, 1.711, 13.173], [1.135, 5.858, 2.265], [10.067, 13.506, 11.147], [7.061, 4.781, 6.255], [11.07, 9.188, 2.224], [5.701, 7.551, 3.303], [11.275, 6.944, 0.297], [3.42, 9.402, 13.1]], "Se": [[4.588, 11.904, 7.884], [8.877, 5.927, 0.33], [9.738, 4.798, 5.633], [3.599, 10.026, 2.082], [2.134, 3.759, 3.526], [9.91, 7.903, 4.132], [11.603, 12.689, 1.112], [5.993, 4.721, 3.77], [6.809, 8.012, 5.619], [6.226, 5.568, 9.633], [6.369, 1.368, 0.571], [13.177, 4.455, 7.39], [1.819, 0.82, 8.688], [9.405, 3.87, 9.215], [1.726, 5.074, 13.404], [12.249, 8.554, 7.264], [3.811, 4.218, 7.032], [0.09, 0.908, 3.648], [7.221, 2.026, 6.372], [11.06, 1.205, 6.667], [13.374, 8.814, 3.411], [4.661, 12.484, 11.518], [8.664, 8.055, 8.251], [12.354, 1.635, 9.875], [10.435, 11.375, 8.814], [0.968, 8.493, 13.311], [5.426, 9.127, 10.006], [12.468, 5.322, 11.092], [12.87, 11.567, 5.901]], "Te": [[12.102, 4.737, 2.433], [6.428, 12.176, 4.31], [10.106, 2.363, 12.956], [3.057, 7.513, 4.816], [3.531, 1.175, 5.318], [2.335, 6.694, 9.855], [4.097, 2.888, 11.319], [9.407, 1.905, 2.901], [7.706, 1.019, 9.987], [7.608, 9.435, 1.674], [10.779, 8.883, 11.621], [8.404, 11.608, 12.657], [4.974, 6.832, 13.476], [0.886, 10.242, 9.716], [1.872, 12.747, 13.548]]}}, "structure_relaxed_by_dft": {"cubic_cell_side_angstrom": 13.551, "positions_angstrom": {"Ge": [[5.677, 10.96, 1.984], [3.909, 6.397, 7.664], [3.722, 5.915, 11.054], [12.681, 1.438, 1.61], [6.959, 7.771, 10.377], [10.346, 7.777, 9.447], [1.012, 2.571, 10.224], [4.884, 8.233, 6.243], [10.039, 5.973, 7.596], [0.387, 4.912, 8.821], [6.14, 0.806, 4.142], [3.681, 4.665, 4.582], [11.0, 3.795, 10.538], [12.027, 13.136, 4.741], [9.407, 1.988, 5.172], [5.859, 13.446, 0.473], [10.566, 10.431, 7.085], [7.652, 8.163, 13.02]], "Sb": [[3.541, 11.667, 5.349], [10.182, 12.295, 2.841], [4.392, 1.053, 8.327], [1.488, 11.549, 3.178], [6.477, 11.842, 10.44], [0.115, 10.266, 12.681], [3.094, 2.934, 0.317], [12.781, 12.647, 8.733], [12.806, 6.916, 5.063], [7.082, 3.296, 11.778], [1.021, 1.07, 13.155], [1.131, 5.713, 1.96], [10.014, 0.252, 11.82], [6.903, 4.273, 6.206], [11.098, 9.031, 2.327], [6.514, 6.727, 3.022], [11.185, 6.917, 0.308], [4.022, 9.32, 12.896]], "Se": [[4.991, 12.109, 8.269], [8.732, 6.057, 0.135], [9.244, 4.373, 5.089], [3.62, 9.682, 2.385], [2.017, 3.566, 3.379], [10.493, 8.031, 4.703], [11.905, 12.701, 0.969], [5.815, 3.771, 3.884], [7.059, 7.096, 5.674], [5.622, 5.777, 9.316], [6.463, 2.365, 0.501], [12.273, 4.979, 6.868], [1.779, 1.024, 8.505], [9.218, 4.136, 8.993], [1.048, 4.472, 13.214], [12.039, 8.714, 7.99], [3.321, 4.173, 6.875], [0.422, 0.539, 3.656], [7.406, 1.303, 6.304], [11.333, 1.265, 6.304], [0.078, 8.781, 2.297], [4.666, 12.972, 11.865], [8.263, 9.024, 8.756], [12.182, 1.908, 9.7], [10.484, 11.74, 9.342], [1.704, 8.183, 12.612], [4.99, 9.28, 10.326], [12.455, 5.661, 10.661], [12.947, 11.408, 6.145]], "Te": [[12.155, 5.044, 2.967], [6.269, 11.544, 4.564], [10.066, 3.015, 12.87], [3.65, 7.234, 3.982], [3.663, 0.92, 5.553], [1.749, 7.223, 8.874], [4.073, 3.171, 11.171], [9.098, 1.355, 2.709], [7.882, 1.042, 10.088], [7.7, 9.109, 2.249], [10.839, 9.061, 11.934], [8.258, 12.271, 13.456], [5.201, 6.77, 13.463], [1.09, 11.068, 10.148], [2.26, 12.246, 0.542]]}}, "run_times": ["a learned potential's quench at 0.5 K/ps in LAMMPS, 4 melts to a run, 4 runs (400 atoms): 6,429 to 6,613 s each on 4 vCPUs (AMD EPYC).", "a learned potential's quench of 6 small cells in LAMMPS (82 atoms): 292 s on 4 vCPUs (AMD EPYC).", "r²SCAN-D3 relaxation, 6 runs (80 to 83 atoms): 157 to 565 s each on 16 vCPUs (AMD EPYC).", "r²SCAN-D3 single point, 6 runs (80 to 83 atoms): 9 to 19 s each on 16 vCPUs (AMD EPYC).", "HSE06 single point, 6 runs (80 to 83 atoms): 44 to 93 s each on 16 vCPUs (AMD EPYC, Intel Xeon)."]}